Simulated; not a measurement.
{"material": "I4/mmm CaO₂(001) on P4₂/mnm MgF₂(100)", "family": "junctions of semiconductors and insulators", "design": {"substrate": "MgF2", "film": "CaO2", "fit": 1}, "method": "One abrupt interface between two stoichiometric slabs in vacuum, at 0 K, with the film strained to the substrate. Indices are on the axes of each space group's standard setting. Each crystal was relaxed beforehand in r²SCAN+rVV10 in VASP. The learned potential PET-MAD ranked its faces and endings, and with D3 chose the arrangement, and but for magnetic metals and some other magnets set the film's thinning and inner displacements and each slab's far face, which DFT holds as they are. r²SCAN+rVV10 in our DFT code (PAW, 480 eV, dipole correction) relaxed up to 6 Å on each side of the interface, and the same atoms of each slab alone, for up to three pairs of endings. The values are those of the pair with the highest work of separation less the cost of its two cuts, which is the potential's less what the bare slabs gain in DFT. Band edges are those of the unstrained bulk crystals in HSE06, plus any spin–orbit shift, lined up by the atoms' potentials in each slab's middle, and followed to the interface along any field there.", "check_against_measurements": {"summary": "The valence offsets were compared with published measurements on 103 pairs, whatever face was measured, and the conduction offsets on 40, many of them derived from measured gaps. They were 0.91 and 0.93 eV off (root mean square). Half of the valence offsets were within 0.38 eV, but 19 missed by over 1 eV, and the worst by 3.9 eV. Sorted afterwards, those with a face that is said to be made neutral by a partly filled plane, or with a warning of a field, did no better than predicting no change, and those with a gap of over 6 eV were about 1.2 eV off. The work and the dipole are unchecked. About a fifth of the library was added after this comparison: most of its magnets, ordered alloys and semimetals, every crystal of over 24 atoms, and those with Pr, Nd or a noble gas.", "properties": {"valence offset": {"bar": "missed, with a mean error in a change of 0.92 eV, against a bar of 0.35 and 1.76 for predicting no change", "least_change_taken_as_resolved": "0.95 eV"}, "conduction offset": {"bar": "missed, with a mean error in a change of 0.70 eV, against a bar of 0.35 and 1.42 for predicting no change", "least_change_taken_as_resolved": "0.95 eV"}}}, "known_limit": "Our DFT code often warns that a k-mesh, which is shifted off Γ, lacks the crystal's symmetry. For 107 bulk crystals with that warning, the HSE06 gaps were within 0.1 eV of VASP's. Its effect on the slabs is untested.", "warnings": ["Nothing tests how far the two crystals would react in time, or whether this interface could be grown. Other faces, endings or oxygen contents can give very different values."], "caution": "Some of these results are doubtful; see the notes after them.", "substrate": {"formula": "MgF2", "space_group": "P4_2/mnm", "lattice_lengths_A": [4.586, 4.586, 3.027], "face": "(100)", "cells_in_the_ending": 1, "outer_planes_before_relaxing": "F, Mg at 0.9 Å, F at 1.8 Å, F at 2.3 Å", "on_the_relaxed_bare_face": "each element's outermost atom lies at a depth of 0.0 Å for F and 1.0 Å for Mg", "hse06_gap_eV": 9.63, "r2scan_rvv10_gap_without_spin_orbit_coupling_eV": 8.14, "spin_orbit_coupling_included": false, "bare_ionisation_energy_eV": 11.62, "bare_electron_affinity_eV": 1.98}, "film": {"formula": "CaO2", "space_group": "I4/mmm", "lattice_lengths_A": [3.273, 3.273, 6.634], "face": "(001)", "cells_in_the_ending": 1, "outer_planes_before_relaxing": "O, Ca at 0.8 Å, O at 1.5 Å", "on_the_relaxed_bare_face": "each element's outermost atom lies at a depth of 0.0 Å for O and 0.8 Å for Ca", "note": "The lattice lengths are the unstrained crystal's, and the bare levels the strained film's.", "hse06_gap_eV": 5.02, "r2scan_rvv10_gap_without_spin_orbit_coupling_eV": 3.51, "spin_orbit_coupling_included": false, "bare_ionisation_energy_eV": 6.4, "bare_electron_affinity_eV": 1.39}, "fit": "4 cells of CaO₂(001) on 3 of MgF₂(100), with [110] along [010], in 41.6 Å² and 144 atoms; the film is strained by −0.9% and −1.9% in the plane and +1.5% along its normal", "values": {"valence_offset_eV": 5.13, "conduction_offset_eV": 0.52, "work_of_separation_J_per_m2": 0.25, "shortest_distance_across_A": 2.52, "interface_dipole_eV": -0.08, "alignment": "staggered (type II), with the lower conduction edge in MgF₂ and the higher valence edge in CaO₂"}, "standard_errors": {}, "definitions": {"valence_offset_eV": "The film's valence edge less the substrate's.", "conduction_offset_eV": "The film's conduction edge less the substrate's.", "work_of_separation_J_per_m2": "The energy to part the interface into two relaxed slabs, with the film still strained.", "shortest_distance_across_A": "The shortest distance between an atom of the substrate and one of the film.", "interface_dipole_eV": "How far joining raises the film's levels against the substrate's, from where a common vacuum level puts them."}, "search": ["the learned potential PET-MAD, with D3's dispersion, relaxed 32 placings, and has a work of separation of 0.28 J/m² for this one", "MgF₂ ends, before relaxing and in one cell of its face, in F, Mg at 0.9 Å, F at 1.8 Å, F at 2.3 Å", "CaO₂ ends, before relaxing and in one cell of its face, in O, Ca at 0.8 Å, O at 1.5 Å"], "other_endings": [], "bonding": "shortest distance across 2.52 Å (O–F, the film's atom first); contacts within 1.17 times their covalent radii and 0.7 Å of both atoms' shortest: Ca–F 2.4 per nm² at 2.59 Å", "structure": {"cell_A": [[0.0, 4.586, 0.0], [-9.08, 0.0, 0.0], [0.0, 0.0, 51.84]], "symbols": "F Mg F F Mg F F Mg F F Mg F F Mg F F Mg F F Mg F F Mg F F Mg F F Mg F F Mg F F Mg F F Mg F F Mg F F Mg F F Mg F F Mg F F Mg F F Mg F F Mg F F Mg F F Mg F F Mg F F Mg F O Ca O O Ca O O Ca O O Ca O O Ca O O Ca O O Ca O O Ca O O Ca O O Ca O O Ca O O Ca O O Ca O O Ca O O Ca O O Ca O O Ca O O Ca O O Ca O O Ca O O Ca O O Ca O O Ca O O Ca O", "substrate_atoms": 72, "positions_from_the_learned_potential_A": [[-6.05, 1.64, 6.52], [-4.54, 2.24, 7.5], [-6.05, 3.31, 8.35], [-4.54, 0.95, 8.96], [-6.05, 0.0, 9.84], [-4.54, 3.66, 10.73], [-6.05, 1.37, 11.25], [-4.54, 2.29, 12.15], [-6.05, 3.2, 13.05], [-4.54, 0.9, 13.54], [-6.05, 0.0, 14.44], [-4.54, 3.68, 15.35], [-6.05, 1.39, 15.83], [-4.54, 2.29, 16.74], [-6.05, 3.2, 17.64], [-4.54, 0.9, 18.12], [-6.05, 0.0, 19.03], [-4.55, 3.67, 19.93], [-6.05, 1.35, 20.47], [-4.54, 2.3, 21.33], [-6.07, 3.25, 22.23], [-4.55, 1.05, 22.85], [-6.05, 4.54, 23.67], [-4.52, 3.83, 24.54], [-3.03, 1.64, 6.52], [-1.51, 2.24, 7.5], [-3.03, 3.31, 8.35], [-1.51, 0.95, 8.96], [-3.03, 0.0, 9.84], [-1.51, 3.66, 10.73], [-3.03, 1.37, 11.25], [-1.51, 2.29, 12.15], [-3.03, 3.2, 13.05], [-1.51, 0.9, 13.54], [-3.03, 0.0, 14.44], [-1.51, 3.68, 15.35], [-3.03, 1.39, 15.83], [-1.51, 2.29, 16.74], [-3.03, 3.2, 17.64], [-1.51, 0.9, 18.12], [-3.03, 0.0, 19.03], [-1.51, 3.67, 19.93], [-3.03, 1.35, 20.48], [-1.51, 2.3, 21.33], [-3.02, 3.26, 22.17], [-1.5, 1.05, 22.86], [-3.03, 4.55, 23.61], [-1.54, 3.85, 24.57], [-0.0, 1.64, 6.52], [-7.57, 2.24, 7.5], [-0.0, 3.31, 8.35], [-7.57, 0.95, 8.96], [-0.0, 0.0, 9.84], [-7.57, 3.66, 10.73], [-9.08, 1.37, 11.25], [-7.57, 2.29, 12.15], [0.0, 3.2, 13.05], [-7.57, 0.9, 13.54], [0.0, 0.0, 14.44], [-7.57, 3.68, 15.35], [0.0, 1.39, 15.83], [-7.57, 2.29, 16.74], [0.0, 3.2, 17.64], [-7.57, 0.9, 18.12], [0.0, 0.0, 19.03], [-7.57, 3.67, 19.94], [-9.08, 1.36, 20.47], [-7.57, 2.29, 21.34], [-9.06, 3.24, 22.24], [-7.57, 1.0, 22.85], [-0.0, 4.54, 23.68], [-7.56, 4.01, 24.77], [-2.97, 3.97, 45.32], [-2.97, 1.68, 44.5], [-2.97, 3.97, 43.81], [-2.97, 1.69, 41.92], [-2.97, 3.98, 41.15], [-2.97, 1.68, 40.42], [-2.97, 3.98, 38.56], [-2.97, 1.68, 37.8], [-2.97, 3.98, 37.05], [-2.97, 1.68, 35.19], [-2.97, 3.98, 34.43], [-2.97, 1.68, 33.68], [-2.97, 3.98, 31.82], [-2.97, 1.69, 31.14], [-2.97, 3.99, 30.32], [-2.97, 1.66, 28.38], [-2.97, 3.96, 27.66], [-2.97, 1.67, 26.86], [-7.51, 3.97, 45.32], [-7.51, 1.68, 44.5], [-7.51, 3.97, 43.81], [-7.51, 1.69, 41.92], [-7.51, 3.98, 41.15], [-7.51, 1.68, 40.42], [-7.51, 3.98, 38.56], [-7.51, 1.68, 37.8], [-7.51, 3.98, 37.05], [-7.51, 1.68, 35.19], [-7.51, 3.98, 34.43], [-7.51, 1.68, 33.68], [-7.51, 3.98, 31.82], [-7.51, 1.69, 31.11], [-7.51, 3.98, 30.32], [-7.5, 1.67, 28.28], [-7.51, 3.96, 27.36], [-7.51, 1.67, 26.77], [-5.24, 1.67, 45.32], [-5.24, 3.97, 44.5], [-5.24, 1.68, 43.81], [-5.24, 3.98, 41.92], [-5.24, 1.68, 41.15], [-5.24, 3.98, 40.42], [-5.24, 1.68, 38.56], [-5.24, 3.98, 37.8], [-5.24, 1.68, 37.05], [-5.24, 3.98, 35.19], [-5.24, 1.68, 34.43], [-5.24, 3.98, 33.68], [-5.24, 1.68, 31.82], [-5.25, 3.98, 30.99], [-5.23, 1.69, 30.32], [-5.32, 3.98, 28.46], [-5.24, 1.68, 27.79], [-5.19, 3.98, 26.96], [-0.7, 1.67, 45.32], [-0.7, 3.97, 44.5], [-0.7, 1.68, 43.81], [-0.7, 3.98, 41.92], [-0.7, 1.68, 41.15], [-0.7, 3.98, 40.42], [-0.7, 1.68, 38.56], [-0.7, 3.98, 37.8], [-0.7, 1.68, 37.05], [-0.7, 3.98, 35.19], [-0.7, 1.68, 34.43], [-0.7, 3.98, 33.68], [-0.7, 1.68, 31.82], [-0.69, 3.98, 30.99], [-0.7, 1.69, 30.32], [-0.6, 3.98, 28.47], [-0.69, 1.68, 27.8], [-0.75, 3.97, 26.97]], "relaxed_positions_A": [[-6.05, 1.64, 6.52], [-4.54, 2.24, 7.5], [-6.05, 3.31, 8.35], [-4.54, 0.95, 8.96], [-6.05, 0.0, 9.84], [-4.54, 3.66, 10.73], [-6.05, 1.37, 11.25], [-4.54, 2.29, 12.15], [-6.05, 3.2, 13.05], [-4.54, 0.9, 13.54], [-6.05, 0.0, 14.44], [-4.54, 3.68, 15.35], [-6.05, 1.39, 15.83], [-4.54, 2.29, 16.74], [-6.05, 3.2, 17.64], [-4.54, 0.9, 18.12], [-6.05, 0.0, 19.03], [-4.55, 3.66, 19.92], [-6.05, 1.36, 20.47], [-4.55, 2.31, 21.35], [-6.08, 3.26, 22.21], [-4.55, 1.06, 22.86], [-6.05, 4.54, 23.69], [-4.51, 3.78, 24.49], [-3.03, 1.64, 6.52], [-1.51, 2.24, 7.5], [-3.03, 3.31, 8.35], [-1.51, 0.95, 8.96], [-3.03, 0.0, 9.84], [-1.51, 3.66, 10.73], [-3.03, 1.37, 11.25], [-1.51, 2.29, 12.15], [-3.03, 3.2, 13.05], [-1.51, 0.9, 13.54], [-3.03, 0.0, 14.44], [-1.51, 3.68, 15.35], [-3.03, 1.39, 15.83], [-1.51, 2.29, 16.74], [-3.03, 3.2, 17.64], [-1.51, 0.9, 18.12], [-3.03, 0.0, 19.03], [-1.51, 3.66, 19.92], [-3.03, 1.35, 20.47], [-1.51, 2.31, 21.35], [-3.02, 3.29, 22.15], [-1.5, 1.05, 22.86], [-3.03, 4.55, 23.62], [-1.54, 3.79, 24.51], [-0.0, 1.64, 6.52], [-7.57, 2.24, 7.5], [-0.0, 3.31, 8.35], [-7.57, 0.95, 8.96], [-0.0, 0.0, 9.84], [-7.57, 3.66, 10.73], [-9.08, 1.37, 11.25], [-7.57, 2.29, 12.15], [0.0, 3.2, 13.05], [-7.57, 0.9, 13.54], [0.0, 0.0, 14.44], [-7.57, 3.68, 15.35], [0.0, 1.39, 15.83], [-7.57, 2.29, 16.74], [0.0, 3.2, 17.64], [-7.57, 0.9, 18.12], [0.0, 0.0, 19.03], [-7.57, 3.66, 19.92], [-9.08, 1.36, 20.47], [-7.57, 2.29, 21.35], [-9.06, 3.26, 22.22], [-7.57, 1.01, 22.86], [-0.0, 4.53, 23.7], [-7.56, 3.98, 24.75], [-2.97, 3.96, 45.26], [-2.97, 1.67, 44.44], [-2.97, 3.96, 43.74], [-2.98, 1.68, 41.85], [-2.97, 3.97, 41.09], [-2.97, 1.67, 40.35], [-2.97, 3.96, 38.49], [-2.97, 1.67, 37.74], [-2.97, 3.96, 36.98], [-2.97, 1.67, 35.12], [-2.97, 3.96, 34.37], [-2.97, 1.67, 33.61], [-2.97, 3.96, 31.76], [-2.97, 1.67, 31.09], [-2.97, 3.97, 30.26], [-2.97, 1.64, 28.35], [-2.97, 3.94, 27.66], [-2.97, 1.66, 26.84], [-7.51, 3.96, 45.26], [-7.51, 1.67, 44.44], [-7.51, 3.96, 43.74], [-7.52, 1.68, 41.85], [-7.51, 3.97, 41.09], [-7.51, 1.67, 40.35], [-7.51, 3.96, 38.49], [-7.51, 1.67, 37.74], [-7.51, 3.96, 36.98], [-7.51, 1.67, 35.12], [-7.51, 3.96, 34.37], [-7.51, 1.67, 33.61], [-7.51, 3.96, 31.76], [-7.51, 1.67, 31.06], [-7.51, 3.97, 30.26], [-7.51, 1.65, 28.23], [-7.51, 3.95, 27.33], [-7.51, 1.66, 26.72], [-5.24, 1.66, 45.26], [-5.24, 3.96, 44.44], [-5.24, 1.67, 43.74], [-5.25, 3.97, 41.85], [-5.24, 1.67, 41.09], [-5.24, 3.96, 40.35], [-5.24, 1.67, 38.49], [-5.24, 3.96, 37.74], [-5.24, 1.67, 36.98], [-5.24, 3.96, 35.12], [-5.24, 1.67, 34.37], [-5.24, 3.96, 33.61], [-5.24, 1.67, 31.76], [-5.25, 3.97, 30.93], [-5.23, 1.68, 30.26], [-5.32, 3.96, 28.41], [-5.25, 1.67, 27.78], [-5.19, 3.96, 26.91], [-0.7, 1.66, 45.26], [-0.7, 3.96, 44.44], [-0.7, 1.67, 43.74], [-0.71, 3.97, 41.85], [-0.7, 1.67, 41.09], [-0.7, 3.96, 40.35], [-0.7, 1.67, 38.49], [-0.7, 3.96, 37.74], [-0.7, 1.67, 36.98], [-0.7, 3.96, 35.12], [-0.7, 1.67, 34.37], [-0.7, 3.96, 33.61], [-0.7, 1.67, 31.76], [-0.69, 3.97, 30.94], [-0.71, 1.68, 30.26], [-0.62, 3.96, 28.41], [-0.7, 1.67, 27.79], [-0.76, 3.96, 26.92]], "largest_force_eV_per_A": 0.036}, "notes_on_the_results": {"warnings": ["The comparison with measurements had no search of the whole zone, and took every spin–orbit shift from r²SCAN, so it doesn't test how the edges of CaO₂ are found here."]}, "run_times": ["structure search with the learned potential PET-MAD and D3 (144 atoms): 355 s on 16 vCPUs (AMD EPYC).", "r²SCAN+rVV10 potentials and edges of a bulk crystal in our DFT code, 2 runs (3 to 6 atoms): 3 to 4 s each on 16 vCPUs (AMD EPYC).", "HSE06 band edges of a bulk crystal in our DFT code, 2 runs (3 to 6 atoms): 5 to 6 s each on 16 vCPUs (AMD EPYC, Intel Xeon).", "r²SCAN+rVV10 relaxation of a slab in our DFT code, 3 runs (72 to 144 atoms): 33 to 398 s each on 16 vCPUs (AMD EPYC).", "r²SCAN+rVV10 single point of a slab in our DFT code, 3 runs (72 to 144 atoms): 34 to 212 s each on 16 vCPUs (AMD EPYC).", "HSE06 band edges of MgF₂, at listed points and over the zone, in our DFT code (6 atoms): 9 s on 16 vCPUs (AMD EPYC).", "HSE06 band edges of CaO₂, at listed points and over the zone, in our DFT code (3 atoms): 11 s on 16 vCPUs (AMD EPYC)."]}